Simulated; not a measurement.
{"formula": "Ti5Ru6Sn", "space_group": "Immm", "property": "orbital make-up of the electronic states", "method": {"name": "r²SCAN, with Löwdin's projections of the states", "program": "our DFT code", "known_error": "In our tests on 61 crystals, our DFT code and VASP agreed within 0.05 eV on a centre and 1 point on a share nine times in ten, but another choice of orbitals often changes a share by 10 to 60% of itself, and typically moves a centre by 0.1 eV, or by 0.3 for an early metal's d and 0.7 for a metal's p."}, "notes": ["Our DFT code projects the states on free atoms' orbitals, made orthogonal by Löwdin's method, and our own script averages over energy, so counts and shares are approximate.", "A shell's centre is the mean energy of the middle 80% of its filled states, over all its element's atoms, and its marks are the means around their 10% and 90% points. Its count includes its share of the bonds, so a formally empty shell has one too.", "Energies are from the Fermi level, and states are counted down to −12 eV, or −17 for Ti 3d, Sn 5s and Sn 5p. A shell may have gaps between its marks, so its centre is a mean and needn't be a level. Weight in a distant band can pull a mark far out, and the centre too.", "Densities of states are of both spins, and are converged to about 5%, except beside narrow peaks and in dips. Those at the Fermi level are averaged over about 0.1 eV, so beside a steep edge they take in its tail.", "The rest of the states lies in shells that aren't named, such as most elements' outer s, or in no orbital, as between the atoms. Most metals' empty p shells aren't projected on, so their neighbours' counts and shares take in part of that weight.", "These states are calculated without spin–orbit coupling, which would split Sn 5p."], "values": {"filled_shells": {"Ti 3d": {"electrons_per_atom": 2.7, "centre_eV": -2.71, "lower_mark_eV": -4.5, "upper_mark_eV": -1.0}, "Ru 4d": {"electrons_per_atom": 7.4, "centre_eV": -2.89, "lower_mark_eV": -4.6, "upper_mark_eV": -1.4}, "Sn 5s": {"electrons_per_atom": 1.3, "centre_eV": -8.96, "lower_mark_eV": -9.8, "upper_mark_eV": -3.2}, "Sn 5p": {"electrons_per_atom": 2.9, "centre_eV": -4.29, "lower_mark_eV": -6.0, "upper_mark_eV": -1.2}}, "states_at_the_fermi_level_per_eV_per_atom": 0.12, "mean_states_per_eV_per_atom_in_ranges_from_the_fermi_level": {"−1.5 to 0 eV": 0.57, "−0.3 to 0 eV": 0.12, "0 to 0.3 eV": 0.13, "0 to 1.5 eV": 1.13}, "shares_at_the_fermi_level_percent": {"Ti 3d": 50, "Ru 4d": 20, "Sn 5p": 9, "the rest": 20}, "states_at_the_fermi_level_per_eV_per_atom_of_its_element": {"Ti 3d": 0.14, "Ru 4d": 0.047, "Sn 5s": 0.003, "Sn 5p": 0.13}}, "structure": {"cell": {"a": 4.365, "b": 6.187, "c": 13.102}, "sites": [["Ti", "2a", 0, 0, 0], ["Ti", "4i", 0, 0, 0.3351], ["Ti", "4j", 0.5, 0, 0.1679], ["Ru", "4h", 0, 0.2606, 0.5], ["Ru", "8l", 0, 0.2448, 0.1702], ["Sn", "2d", 0.5, 0, 0.5]], "relaxed_in": "r²SCAN", "starting_structure": "a guess, made by putting other elements into another crystal's structure, and relaxing or resizing it with learned potentials"}, "ground_state": {"method": "r²SCAN", "program": "our DFT code", "energy_above_hull_meV_per_atom": 8, "magnetic_order": "none"}, "notes_on_the_results": {"notes": ["Within 1.5 eV of the Fermi level the density of states, per eV and atom and averaged over about 0.1 eV, is highest (2.17) at +1.05 eV. Within 1.5 eV of the Fermi level it is lowest (0.10) at −0.05 eV."]}, "run_times": {"this_property": ["Our DFT code, r²SCAN single point with density of states (12 atoms, 9×9×9 k-mesh, 16×16×16 k-mesh for the density of states): 62 s on 16 vCPUs (AMD EPYC)."]}}